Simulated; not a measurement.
{"material": "Fd-3m YNi₂(110) on C2/m As₂Te₃(001)", "family": "metals on semiconductors and insulators", "design": {"substrate": "As2Te3", "film": "YNi2", "fit": 1}, "method": "One abrupt interface between two stoichiometric slabs in vacuum, at 0 K, with the film strained to the substrate. Indices are on the axes of each space group's standard setting. Each crystal was relaxed beforehand in r²SCAN+rVV10 in VASP. The learned potential PET-MAD ranked its faces and endings, and with D3 chose the arrangement, and but for magnetic metals and some other magnets set the film's thinning and inner displacements and each slab's far face, which DFT holds as they are. r²SCAN+rVV10 in our DFT code (PAW, 480 eV, dipole correction) relaxed up to 6 Å on each side of the interface, and the same atoms of each slab alone, for up to three pairs of endings. The values are those of the pair with the highest work of separation less the cost of its two cuts, which is the potential's less what the bare slabs gain in DFT. Band edges are those of the unstrained bulk crystals in HSE06, plus any spin–orbit shift from r²SCAN in VASP, lined up by the atoms' potentials in each slab's middle, and followed to the interface along any field there.", "check_against_measurements": {"summary": "The barriers were compared with published measurements on 249 pairs, whatever face was measured and with a pair's two barriers related by its measured gap, and were 0.45 eV off for electrons and 0.53 for holes (root mean square), with the largest misses on wide gaps. Their differences between two substrates under one metal beat predicting none, though for electrons only narrowly without the gaps of over 5 eV, but those between two metals on one substrate didn't: they were 0.44 eV off against 0.38, though 70% of those measured at 0.2 eV or more had the right sign. The works were compared with those of 62 pairs, mostly from liquid drops on ceramics or glass and then raised by 28% (the median by which the solid metals' calculated surface energies exceed their liquids' measured surface tensions), and were 0.76 J/m² too high on average, most of all on nitrides, SiC and diamond, and their differences were worse than predicting none (1.04 against 0.54 J/m²). The dipole is unchecked. Where two metals' barriers were calculated to differ by 0.65 eV or more, the measured difference was typically a third of that, so a ranking of metals is the calculation's, and may not hold in real contacts. The 25 electron barriers that were calculated at 0.6 eV or less, with 1.5 eV or more for holes, were 0.5 eV too low on average. About a fifth of the library was added after this comparison: most of its magnets, ordered alloys and semimetals, every crystal of over 24 atoms, and those with Pr, Nd or a noble gas. Eleven electron barriers with those metals, seven of them Cr's, were then 0.77 eV off, or 0.43 without Cr on BN, which was 2.2 eV too low. Three more were stopped unfinished.", "properties": {"electron barrier": {"bar": "missed, with an error in a change of substrate of 0.63 eV, against a bar of 0.40 and 1.31 for predicting no change", "least_change_taken_as_resolved": "0.65 eV"}, "hole barrier": {"bar": "missed, with an error in a change of substrate of 0.80 eV, against a bar of 0.40 and 1.71 for predicting no change", "least_change_taken_as_resolved": "0.8 eV"}}, "failed": {"a barrier's change between two metals on one substrate": "an error of 0.44 eV, against a bar of 0.40 and 0.38 for predicting no change", "work of separation": "an error in a change of 1.04 J/m², against a bar of 0.45 and 0.54 for predicting no change"}}, "known_limit": "Against measurements of liquid metals on crystals with a gap, this method's works of separation did worse than predicting no change. They are those of ideal, clean faces, and can be many times the measured ones, above all on diamond, SiC and nitrides. Our DFT code often warns that a k-mesh, which is shifted off Γ, lacks the crystal's symmetry. For 107 bulk crystals with that warning, the HSE06 gaps were within 0.1 eV of VASP's. Its effect on the slabs is untested.", "warnings": ["Spin–orbit coupling may close or invert As₂Te₃'s gap, which these edges don't allow for, so they may be out by a few tenths of an eV.", "Nothing tests how far the two crystals would react in time, or whether this interface could be grown. Other faces, endings or oxygen contents can give very different values."], "caution": "Some of these results are doubtful; see the notes after them.", "substrate": {"formula": "As2Te3", "space_group": "C2/m", "lattice_lengths_A": [14.653, 4.022, 10.022], "face": "(001)", "cells_in_the_ending": 1, "outer_planes_before_relaxing": "As, Te at 1.0 Å, Te at 1.5 Å, As at 3.0 Å", "on_the_relaxed_bare_face": "each element's outermost atom lies at a depth of 0.0 Å for As and 0.8 Å for Te", "hse06_gap_eV": 0.67, "r2scan_rvv10_gap_without_spin_orbit_coupling_eV": 0.57, "spin_orbit_coupling_included": true, "bare_ionisation_energy_eV": 4.89, "bare_electron_affinity_eV": 4.22}, "film": {"formula": "YNi2", "space_group": "Fd-3m", "lattice_lengths_A": [7.101, 7.101, 7.101], "face": "(110)", "cells_in_the_ending": 1, "outer_planes_before_relaxing": "Ni, Y₂Ni₂ at 1.3 Å, Ni₂ at 2.5 Å (the cut goes through a plane of Ni₂, and leaves it partly filled, with Ni)", "on_the_relaxed_bare_face": "each element's outermost atom lies at a depth of 0.0 Å for Ni and 0.7 Å for Y", "note": "The lattice lengths are the unstrained crystal's, and the bare levels the strained film's.", "bare_work_function_eV": 3.77}, "fit": "4 cells of YNi₂(110) on 5 of As₂Te₃(001), with [1-11] along [1-50], in 147.3 Å² and 270 atoms; the film is strained by +3.2% and +0.1% in the plane and −1.2% along its normal", "values": {"electron_barrier_eV": 0.07, "hole_barrier_eV": 0.6, "work_of_separation_J_per_m2": 2.75, "shortest_distance_across_A": 2.22, "interface_dipole_eV": -0.52}, "standard_errors": {"electron_barrier_eV": 0.2, "hole_barrier_eV": 0.2, "interface_dipole_eV": 0.2}, "definitions": {"electron_barrier_eV": "The substrate's conduction edge less the Fermi level.", "hole_barrier_eV": "The Fermi level less the substrate's valence edge.", "work_of_separation_J_per_m2": "The energy to part the interface into two relaxed slabs, with the film still strained.", "shortest_distance_across_A": "The shortest distance between an atom of the substrate and one of the film.", "interface_dipole_eV": "How far joining raises the film's levels against the substrate's, from where a common vacuum level puts them.", "standard_errors": "Rough allowances for tied endings, a field in a slab, charge in r²SCAN's bands or a semimetal's gap on the k-mesh. They aren't statistical, and leave out the method's own error."}, "search": ["the learned potential PET-MAD, with D3's dispersion, relaxed 32 placings of 3 pairs of endings, and has a work of separation of 2.88 J/m² for this one", "As₂Te₃ ends, before relaxing and in one cell of its face, in As, Te at 1.0 Å, Te at 1.5 Å, As at 3.0 Å", "YNi₂ ends, before relaxing and in one cell of its face, in Ni, Y₂Ni₂ at 1.3 Å, Ni₂ at 2.5 Å (the cut goes through a plane of Ni₂, and leaves it partly filled, with Ni)"], "other_endings": ["in the same DFT with YNi₂ ending in Ni₂, Y₂Ni₂ at 1.3 Å, Ni₂ at 2.5 Å, which ranks 0.09 J/m² behind: electron barrier 0.20 eV, hole barrier 0.47 eV, dipole −0.38 eV and work of separation 2.67 J/m², with a bare work function of 4.04 eV for YNi₂ and Ni–As nearest across (its joined cell's furthest atom, of Y, moved 1.99 Å; less sure, for a rearranged joined cell and the start of a reaction or of mixing)"], "bonding": "shortest distance across 2.22 Å (Ni–As, the film's atom first); contacts within 1.17 times their covalent radii and 0.7 Å of both atoms' shortest: Ni–As 10.9 per nm² at 2.22–2.74 Å, Ni–Te 8.8 per nm² at 2.47–2.94 Å, Y–As 4.8 per nm² at 2.77–2.95 Å, Y–Te 9.5 per nm² at 2.91–3.20 Å", "structure": {"cell_A": [[-10.054, -7.327, 0.0], [10.054, -7.327, 0.0], [0.0, 0.0, 56.0]], "symbols": "As Te Te As Te Te As Te Te As As Te Te As Te Te As Te Te As As Te Te As Te Te As Te Te As As Te Te As Te Te As Te Te As As Te Te As Te Te As Te Te As As Te Te As Te Te As Te Te As As Te Te As Te Te As Te Te As As Te Te As Te Te As Te Te As As Te Te As Te Te As Te Te As As Te Te As Te Te As Te Te As As Te Te As Te Te As Te Te As As Te Te As Te Te As Te Te As As Te Te As Te Te As Te Te As As Te Te As Te Te As Te Te As As Te Te As Te Te As Te Te As Ni Y Y Ni Ni Ni Ni Y Y Ni Ni Ni Ni Y Y Ni Ni Ni Ni Y Y Ni Ni Ni Ni Y Y Ni Ni Ni Ni Y Y Ni Ni Ni Ni Y Y Ni Ni Ni Ni Y Y Ni Ni Ni Ni Y Y Ni Ni Ni Ni Y Y Ni Ni Ni Ni Y Y Ni Ni Ni Ni Y Y Ni Ni Ni Ni Y Y Ni Ni Ni Ni Y Y Ni Ni Ni Ni Y Y Ni Ni Ni Ni Y Y Ni Ni Ni Ni Y Y Ni Ni Ni Ni Y Y Ni Ni Ni Ni Y Y Ni Ni Ni Ni Y Y Ni Ni Ni", "substrate_atoms": 150, "positions_from_the_learned_potential_A": [[6.05, -7.68, 7.23], [-6.03, -5.22, 8.07], [4.04, -8.75, 8.66], [-4.03, -6.03, 10.04], [-4.02, -3.52, 11.14], [-6.03, -7.03, 11.79], [-6.03, -4.5, 12.89], [4.02, -9.21, 14.35], [-4.02, -5.41, 14.82], [-4.02, -2.97, 15.85], [-6.03, -6.78, 17.1], [4.02, -11.68, 18.13], [4.02, -7.87, 18.6], [-4.02, -5.25, 20.06], [6.03, -10.05, 21.14], [-6.03, -6.23, 21.79], [4.02, -11.02, 22.88], [4.02, -8.4, 24.34], [-4.02, -4.6, 24.81], [6.03, -9.49, 25.84], [-6.03, -5.97, 27.09], [4.02, -10.87, 28.12], [-4.02, -7.06, 28.59], [-4.02, -4.44, 30.05], [6.08, -9.23, 31.38], [-6.02, -5.39, 31.91], [4.04, -10.33, 33.03], [3.84, -5.75, 35.12], [-4.03, -3.94, 35.06], [6.05, -7.86, 35.81], [0.01, -0.35, 7.23], [-2.01, -5.22, 8.07], [8.06, -8.75, 8.66], [-0.0, -6.03, 10.04], [0.0, -3.52, 11.14], [-2.01, -7.03, 11.79], [-2.01, -4.5, 12.89], [-2.01, -1.88, 14.35], [0.0, -5.41, 14.82], [0.0, -2.97, 15.85], [-2.01, -6.78, 17.1], [-2.01, -4.35, 18.13], [8.04, -7.87, 18.6], [0.0, -5.25, 20.06], [0.0, -2.72, 21.14], [-2.01, -6.23, 21.79], [-2.01, -3.69, 22.88], [8.04, -8.4, 24.34], [0.0, -4.6, 24.81], [0.0, -2.16, 25.84], [-2.01, -5.97, 27.09], [-2.01, -3.54, 28.12], [0.0, -7.06, 28.59], [0.0, -4.44, 30.05], [0.05, -1.96, 31.3], [-2.15, -5.34, 31.85], [-2.11, -2.95, 33.02], [-2.38, -12.09, 35.46], [0.33, -3.87, 35.14], [8.48, -7.97, 36.05], [-6.02, -7.68, 7.23], [2.01, -5.22, 8.07], [-8.03, -8.75, 8.66], [4.02, -6.03, 10.04], [4.02, -3.52, 11.14], [2.01, -7.03, 11.79], [2.01, -4.5, 12.89], [2.01, -1.88, 14.35], [4.02, -5.41, 14.82], [4.02, -2.97, 15.85], [2.01, -6.78, 17.1], [2.01, -4.35, 18.13], [-8.04, -7.87, 18.6], [4.02, -5.25, 20.06], [-6.03, -10.05, 21.14], [2.01, -6.23, 21.79], [2.01, -3.69, 22.88], [-8.04, -8.4, 24.34], [4.02, -4.6, 24.81], [-6.03, -9.49, 25.84], [2.01, -5.97, 27.09], [2.01, -3.54, 28.12], [4.02, -7.06, 28.59], [4.02, -4.44, 30.05], [-6.0, -9.21, 31.21], [2.04, -5.53, 31.67], [1.93, -2.88, 32.94], [-8.09, -7.88, 34.47], [-5.7, -10.3, 35.38], [-6.85, -6.41, 37.11], [2.03, -7.68, 7.23], [0.0, -12.55, 8.07], [0.01, -8.75, 8.66], [-8.05, -6.03, 10.04], [2.01, -10.85, 11.14], [-0.0, -14.36, 11.79], [-0.0, -11.83, 12.89], [-0.0, -9.21, 14.35], [2.01, -12.73, 14.82], [2.01, -10.3, 15.85], [-0.0, -14.11, 17.1], [0.0, -11.68, 18.13], [0.0, -7.87, 18.6], [2.01, -12.58, 20.06], [2.01, -10.05, 21.14], [0.0, -13.55, 21.79], [-0.0, -11.02, 22.88], [-0.0, -8.4, 24.34], [2.01, -11.92, 24.81], [2.01, -9.49, 25.84], [-0.0, -13.3, 27.09], [0.0, -10.87, 28.12], [-8.04, -7.06, 28.59], [2.01, -11.77, 30.05], [2.08, -9.29, 31.17], [-0.04, -12.73, 31.79], [0.04, -10.03, 32.73], [0.15, -7.28, 33.41], [1.73, -11.05, 34.81], [3.19, -8.71, 36.3], [-2.0, -7.68, 7.23], [6.04, -5.22, 8.07], [-4.01, -8.75, 8.66], [8.04, -6.03, 10.04], [-2.01, -10.85, 11.14], [6.03, -7.03, 11.79], [6.03, -4.5, 12.89], [-4.02, -9.21, 14.35], [-2.01, -12.73, 14.82], [-2.01, -10.3, 15.85], [6.03, -6.78, 17.1], [-4.02, -11.68, 18.13], [-4.02, -7.87, 18.6], [-2.01, -12.58, 20.06], [-2.01, -10.05, 21.14], [6.03, -6.23, 21.79], [-4.02, -11.02, 22.88], [-4.02, -8.4, 24.34], [-2.01, -11.92, 24.81], [-2.01, -9.49, 25.84], [6.03, -5.97, 27.09], [-4.02, -10.87, 28.12], [8.04, -7.06, 28.59], [-2.01, -11.77, 30.05], [-2.04, -9.17, 30.97], [6.01, -5.29, 31.89], [-3.96, -10.08, 32.7], [-4.27, -7.5, 35.67], [-1.36, -8.99, 35.7], [-1.38, -6.09, 37.36], [0.68, -2.39, 48.77], [0.68, -5.31, 48.02], [-1.83, -3.09, 48.08], [-0.58, -0.57, 47.61], [-8.12, -7.9, 47.61], [-1.83, -5.98, 46.71], [0.68, -2.46, 46.52], [-1.83, -1.51, 45.34], [0.68, -6.96, 45.36], [1.94, -4.25, 45.44], [-0.58, -4.25, 45.44], [0.68, -2.43, 44.11], [-1.83, -6.06, 44.16], [0.68, -5.15, 42.92], [-1.83, -3.33, 42.92], [-0.57, -0.58, 42.92], [-8.12, -7.91, 42.92], [-1.84, -6.05, 41.79], [0.68, -2.37, 41.67], [-1.85, -1.53, 40.42], [0.73, -14.04, 40.17], [1.96, -4.14, 40.44], [-0.66, -4.12, 40.47], [0.6, -2.35, 39.25], [-2.0, -5.99, 39.47], [1.14, -6.68, 36.08], [-1.6, -3.2, 37.49], [-0.63, -0.56, 38.16], [-8.18, -7.98, 38.05], [0.54, -1.68, 36.34], [5.71, -9.71, 48.77], [-4.34, -5.31, 48.02], [3.2, -10.42, 48.08], [4.45, -7.9, 47.61], [6.96, -7.9, 47.61], [-6.86, -5.98, 46.71], [5.71, -9.79, 46.52], [3.2, -8.84, 45.34], [-4.35, -6.96, 45.36], [-3.09, -4.25, 45.44], [-5.61, -4.25, 45.44], [5.71, -9.76, 44.11], [-6.86, -6.06, 44.16], [-4.35, -5.15, 42.92], [3.19, -10.66, 42.92], [4.45, -7.9, 42.92], [6.96, -7.91, 42.92], [-6.85, -6.1, 41.76], [5.7, -9.72, 41.68], [3.17, -8.8, 40.48], [5.71, -6.93, 40.44], [-3.13, -4.2, 40.49], [-5.58, -4.26, 40.46], [5.71, -9.82, 39.24], [-6.71, -6.14, 39.38], [-4.25, -5.24, 37.8], [2.85, -11.05, 37.96], [4.47, -7.91, 38.15], [6.92, -7.92, 37.99], [5.3, -9.77, 36.87], [-4.34, -9.71, 48.77], [5.71, -5.31, 48.02], [3.2, -3.09, 48.08], [-5.6, -7.9, 47.61], [-3.09, -7.9, 47.61], [3.19, -5.98, 46.71], [-4.35, -9.79, 46.52], [-6.86, -8.84, 45.34], [5.71, -6.96, 45.36], [-3.09, -11.58, 45.44], [4.44, -4.25, 45.44], [-4.35, -9.76, 44.11], [3.19, -6.06, 44.16], [5.71, -5.15, 42.92], [3.19, -3.33, 42.92], [-5.6, -7.9, 42.92], [-3.09, -7.91, 42.92], [3.18, -6.03, 41.69], [-4.34, -9.76, 41.65], [-6.86, -8.94, 40.3], [-4.35, -7.1, 40.43], [-3.08, -11.6, 40.44], [4.47, -4.24, 40.33], [-4.19, -9.84, 39.16], [3.25, -6.05, 39.22], [5.58, -5.24, 37.62], [2.38, -3.56, 37.63], [-5.46, -8.1, 37.93], [-2.95, -7.93, 38.0], [-3.64, -9.85, 36.66], [0.68, -9.71, 48.77], [0.68, -12.64, 48.02], [-1.83, -10.42, 48.08], [-0.58, -7.9, 47.61], [1.94, -7.9, 47.61], [-1.83, -13.3, 46.71], [0.68, -9.79, 46.52], [-1.83, -8.84, 45.34], [-9.37, -6.96, 45.36], [1.94, -11.58, 45.44], [-0.58, -11.58, 45.44], [0.68, -9.76, 44.11], [8.22, -6.06, 44.16], [0.68, -12.48, 42.92], [-1.83, -10.66, 42.92], [-0.57, -7.9, 42.92], [1.93, -7.91, 42.92], [8.22, -6.08, 41.73], [0.69, -9.72, 41.73], [-1.75, -8.78, 40.43], [0.67, -6.47, 39.93], [1.98, -11.55, 40.56], [-0.57, -11.56, 40.6], [0.73, -9.78, 39.34], [8.13, -6.16, 39.32], [0.42, -13.38, 36.12], [-1.38, -11.0, 38.1], [-0.46, -8.12, 38.02], [2.03, -8.09, 38.22], [0.89, -9.66, 36.74]], "relaxed_positions_A": [[6.05, -7.68, 7.23], [-6.03, -5.22, 8.07], [4.04, -8.75, 8.66], [-4.03, -6.03, 10.04], [-4.02, -3.52, 11.14], [-6.03, -7.03, 11.79], [-6.03, -4.5, 12.89], [4.02, -9.21, 14.35], [-4.02, -5.41, 14.82], [-4.02, -2.97, 15.85], [-6.03, -6.78, 17.1], [4.02, -11.68, 18.13], [4.02, -7.87, 18.6], [-4.02, -5.25, 20.06], [6.03, -10.05, 21.14], [-6.03, -6.23, 21.79], [4.02, -11.02, 22.88], [4.02, -8.4, 24.34], [-4.02, -4.6, 24.81], [6.03, -9.49, 25.84], [-6.03, -5.97, 27.09], [4.02, -10.87, 28.12], [-4.02, -7.06, 28.59], [-4.02, -4.44, 30.05], [6.03, -9.26, 31.31], [-6.05, -5.39, 31.89], [4.02, -10.37, 33.08], [3.88, -5.77, 35.05], [-4.04, -3.95, 35.04], [6.02, -7.83, 35.89], [0.01, -0.35, 7.23], [-2.01, -5.22, 8.07], [8.06, -8.75, 8.66], [-0.0, -6.03, 10.04], [0.0, -3.52, 11.14], [-2.01, -7.03, 11.79], [-2.01, -4.5, 12.89], [-2.01, -1.88, 14.35], [0.0, -5.41, 14.82], [0.0, -2.97, 15.85], [-2.01, -6.78, 17.1], [-2.01, -4.35, 18.13], [8.04, -7.87, 18.6], [0.0, -5.25, 20.06], [0.0, -2.72, 21.14], [-2.01, -6.23, 21.79], [-2.01, -3.69, 22.88], [8.04, -8.4, 24.34], [0.0, -4.6, 24.81], [0.0, -2.16, 25.84], [-2.01, -5.97, 27.09], [-2.01, -3.54, 28.12], [0.0, -7.06, 28.59], [0.0, -4.44, 30.05], [0.04, -1.94, 31.25], [-2.1, -5.31, 31.88], [-2.12, -2.91, 32.98], [-2.37, -12.05, 35.5], [0.32, -3.88, 35.09], [8.47, -7.96, 36.07], [-6.02, -7.68, 7.23], [2.01, -5.22, 8.07], [-8.03, -8.75, 8.66], [4.02, -6.03, 10.04], [4.02, -3.52, 11.14], [2.01, -7.03, 11.79], [2.01, -4.5, 12.89], [2.01, -1.88, 14.35], [4.02, -5.41, 14.82], [4.02, -2.97, 15.85], [2.01, -6.78, 17.1], [2.01, -4.35, 18.13], [-8.04, -7.87, 18.6], [4.02, -5.25, 20.06], [-6.03, -10.05, 21.14], [2.01, -6.23, 21.79], [2.01, -3.69, 22.88], [-8.04, -8.4, 24.34], [4.02, -4.6, 24.81], [-6.03, -9.49, 25.84], [2.01, -5.97, 27.09], [2.01, -3.54, 28.12], [4.02, -7.06, 28.59], [4.02, -4.44, 30.05], [-6.03, -9.19, 31.12], [2.03, -5.48, 31.66], [1.9, -2.87, 32.9], [-8.13, -7.86, 34.45], [-5.71, -10.29, 35.28], [-6.83, -6.41, 37.12], [2.03, -7.68, 7.23], [0.0, -12.55, 8.07], [0.01, -8.75, 8.66], [-8.05, -6.03, 10.04], [2.01, -10.85, 11.14], [-0.0, -14.36, 11.79], [0.0, -11.83, 12.89], [0.0, -9.21, 14.35], [2.01, -12.73, 14.82], [2.01, -10.3, 15.85], [0.0, -14.11, 17.1], [0.0, -11.68, 18.13], [0.0, -7.87, 18.6], [2.01, -12.58, 20.06], [2.01, -10.05, 21.14], [0.0, -13.55, 21.79], [0.0, -11.02, 22.88], [0.0, -8.4, 24.34], [2.01, -11.92, 24.81], [2.01, -9.49, 25.84], [0.0, -13.3, 27.09], [0.0, -10.87, 28.12], [-8.04, -7.06, 28.59], [2.01, -11.77, 30.05], [2.08, -9.27, 31.14], [-0.03, -12.72, 31.72], [0.05, -9.98, 32.72], [0.11, -7.31, 33.48], [1.68, -11.12, 34.78], [3.19, -8.74, 36.32], [-2.0, -7.68, 7.23], [6.04, -5.22, 8.07], [-4.01, -8.75, 8.66], [8.04, -6.03, 10.04], [-2.01, -10.85, 11.14], [6.03, -7.03, 11.79], [6.03, -4.5, 12.89], [-4.02, -9.21, 14.35], [-2.01, -12.73, 14.82], [-2.01, -10.3, 15.85], [6.03, -6.78, 17.1], [-4.02, -11.68, 18.13], [-4.02, -7.87, 18.6], [-2.01, -12.58, 20.06], [-2.01, -10.05, 21.14], [6.03, -6.23, 21.79], [-4.02, -11.02, 22.88], [-4.02, -8.4, 24.34], [-2.01, -11.92, 24.81], [-2.01, -9.49, 25.84], [6.03, -5.97, 27.09], [-4.02, -10.87, 28.12], [8.04, -7.06, 28.59], [-2.01, -11.77, 30.05], [-2.0, -9.15, 30.85], [6.05, -5.19, 31.91], [-3.95, -9.97, 32.61], [-4.24, -7.54, 35.7], [-1.43, -9.07, 35.76], [-1.37, -6.12, 37.35], [0.69, -2.42, 48.8], [0.69, -5.34, 48.04], [-1.82, -3.12, 48.11], [-0.57, -0.6, 47.64], [-8.11, -7.93, 47.63], [-1.83, -6.01, 46.74], [0.69, -2.49, 46.55], [-1.82, -1.54, 45.36], [0.69, -6.99, 45.38], [1.95, -4.28, 45.46], [-0.58, -4.28, 45.46], [0.69, -2.46, 44.14], [-1.83, -6.09, 44.19], [0.69, -5.18, 42.94], [-1.83, -3.36, 42.94], [-0.57, -0.61, 42.94], [-8.11, -7.94, 42.94], [-1.84, -6.08, 41.8], [0.69, -2.42, 41.71], [-1.82, -1.58, 40.44], [0.73, -14.07, 40.21], [1.97, -4.15, 40.44], [-0.65, -4.14, 40.48], [0.62, -2.37, 39.27], [-2.0, -5.99, 39.47], [1.21, -6.66, 36.09], [-1.6, -3.21, 37.46], [-0.6, -0.61, 38.18], [-8.15, -7.99, 38.09], [0.58, -1.72, 36.36], [5.72, -9.74, 48.8], [-4.34, -5.34, 48.04], [3.21, -10.45, 48.11], [4.46, -7.93, 47.64], [6.97, -7.93, 47.63], [-6.85, -6.01, 46.74], [5.71, -9.82, 46.55], [3.2, -8.87, 45.36], [-4.34, -6.99, 45.38], [-3.08, -4.28, 45.46], [-5.6, -4.28, 45.46], [5.71, -9.79, 44.14], [-6.85, -6.09, 44.19], [-4.34, -5.18, 42.94], [3.2, -10.69, 42.94], [4.46, -7.93, 42.94], [6.97, -7.94, 42.94], [-6.84, -6.13, 41.78], [5.69, -9.75, 41.7], [3.15, -8.78, 40.51], [5.72, -6.95, 40.44], [-3.14, -4.23, 40.52], [-5.58, -4.29, 40.48], [5.69, -9.84, 39.26], [-6.7, -6.19, 39.4], [-4.23, -5.27, 37.8], [2.86, -11.04, 38.04], [4.47, -7.92, 38.15], [6.94, -7.97, 38.04], [5.28, -9.78, 36.87], [-4.33, -9.74, 48.8], [5.72, -5.34, 48.04], [3.21, -3.12, 48.11], [-5.6, -7.93, 47.64], [-3.08, -7.93, 47.63], [3.2, -6.01, 46.74], [-4.34, -9.82, 46.55], [-6.85, -8.87, 45.36], [5.72, -6.99, 45.38], [-3.08, -11.61, 45.46], [4.45, -4.28, 45.46], [-4.34, -9.79, 44.14], [3.2, -6.09, 44.19], [5.71, -5.18, 42.94], [3.2, -3.36, 42.94], [-5.59, -7.93, 42.94], [-3.09, -7.94, 42.94], [3.19, -6.04, 41.69], [-4.32, -9.79, 41.68], [-6.85, -8.98, 40.32], [-4.35, -7.1, 40.45], [-3.07, -11.63, 40.47], [4.49, -4.26, 40.37], [-4.17, -9.85, 39.22], [3.25, -6.05, 39.21], [5.53, -5.25, 37.63], [2.39, -3.48, 37.55], [-5.45, -8.12, 37.95], [-2.94, -7.94, 38.0], [-3.71, -9.89, 36.75], [0.69, -9.74, 48.8], [0.69, -12.67, 48.04], [-1.82, -10.45, 48.11], [-0.57, -7.93, 47.64], [1.94, -7.93, 47.63], [-1.83, -13.33, 46.74], [0.69, -9.82, 46.55], [-1.82, -8.87, 45.36], [-9.37, -6.99, 45.38], [1.95, -11.61, 45.46], [-0.58, -11.61, 45.46], [0.69, -9.79, 44.14], [8.23, -6.09, 44.19], [0.69, -12.51, 42.94], [-1.83, -10.69, 42.94], [-0.57, -7.93, 42.94], [1.94, -7.94, 42.94], [8.22, -6.11, 41.74], [0.7, -9.76, 41.76], [-1.7, -8.76, 40.47], [0.67, -6.46, 39.89], [1.98, -11.57, 40.6], [-0.55, -11.59, 40.63], [0.73, -9.79, 39.39], [8.17, -6.2, 39.33], [0.44, -13.4, 36.22], [-1.39, -11.01, 38.17], [-0.45, -8.18, 37.97], [2.03, -8.12, 38.25], [0.94, -9.69, 36.69]], "largest_force_eV_per_A": 0.031}, "notes_on_the_results": {"warnings": ["The Fermi level has reached r²SCAN's own conduction band, whose carriers hold it back, so the barriers are less sure. The edges are read just behind the relaxed atoms.", "The joined cell has rearranged, moving an atom of Te in As₂Te₃ by 3.1 Å and an atom of Y in YNi₂ by 2.5 Å, and another search could end elsewhere.", "The crystals have begun to react or mix, and the values include that. These atoms have lost at least half of their shortest bonds to their own crystal, and are bonded to the other: 3 As of As₂Te₃ (from Te to Ni), 1 Te of As₂Te₃ (from As to Y), 2 Te of As₂Te₃ (from As to Ni) and 2 Y of YNi₂ (from Ni to As)."]}, "run_times": ["structure search with the learned potential PET-MAD and D3 (270 atoms): 978 s on 16 vCPUs (AMD EPYC).", "r²SCAN+rVV10 potentials and edges of a bulk crystal in our DFT code (10 atoms): 6 s on 16 vCPUs (AMD EPYC).", "HSE06 band edges of a bulk crystal in our DFT code (10 atoms): 19 s on 16 vCPUs (AMD EPYC).", "r²SCAN+rVV10 relaxation of a slab in our DFT code, 2 runs (270 atoms): 958 to 1,160 s each on 60 vCPUs (Intel Xeon).", "r²SCAN+rVV10 single point of a slab in our DFT code, 2 runs (270 atoms): 366 to 623 s each on 60 vCPUs (Intel Xeon).", "r²SCAN+rVV10 relaxation of a slab in our DFT code, 3 runs (120 to 150 atoms): 195 to 352 s each on 16 vCPUs (AMD EPYC).", "r²SCAN+rVV10 single point of a slab in our DFT code, 3 runs (120 to 150 atoms): 100 to 272 s each on 16 vCPUs (AMD EPYC, Intel Xeon).", "r²SCAN+rVV10 relaxation of a slab in our DFT code, with no result as it stopped with an error, 4 runs: 463 to 677 s each on 16 vCPUs (AMD EPYC, Intel Xeon).", "r²SCAN+rVV10 single point of a slab in our DFT code, with no result as it stopped with an error, 4 runs: 517 to 763 s each on 16 vCPUs (AMD EPYC)."]}